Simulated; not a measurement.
{"formula": "Ca3Rh9Sn3Si2", "space_group": "P-62m", "property": "plasma frequency and Fermi velocity", "method": {"name": "r²SCAN", "program": "The DFT code and BoltzTraP2 26.3.1", "known_error": "In our tests on 28 metals, its plasma frequencies missed the measured ones by 13% in the median and were mostly too high, most of all in the magnets Fe and FeSn, at 1.7 and 2.6 times the measured."}, "notes": ["BoltzTraP2 interpolated the bands from 420 irreducible k-points. The sums over the Fermi surface are at 300 K, without spin–orbit coupling. The plasma frequency is Drude's, unscreened. All electrons are taken to have one mean free path λ, which isn't calculated. Correlations that make electrons heavier are left out."], "structure": {"cell": {"a": 9.996, "c": 3.316}, "sites": [["Ca", "3f", 0.4053, 0, 0], ["Rh", "3g", 0.1621, 0, 0.5], ["Rh", "6k", 0.1875, 0.706, 0.5], ["Sn", "3f", 0.7613, 0, 0], ["Si", "2c", "1/3", "2/3", 0]], "relaxed_in": "r²SCAN", "starting_structure": "a guess, made by putting other elements into another crystal's structure, and relaxing or resizing it with learned potentials"}, "values": {"plasma_frequency_eV": 2.32, "rms_fermi_velocity_1e5_m_per_s": 3.16, "resistivity_times_mean_free_path_1e-16_ohm_m2": 33.9, "lowest_plasma_frequency_eV": 1.8, "highest_plasma_frequency_eV": 3.11, "resistivity_times_mean_free_path_along_best_axis_1e-16_ohm_m2": 18.4, "resistivity_times_mean_free_path_along_worst_axis_1e-16_ohm_m2": 58.9}, "ground_state": {"method": "r²SCAN", "program": "dft", "energy_above_hull_meV_per_atom": 0, "magnetic_order": "none"}, "notes_on_the_results": {"notes": ["The plasma frequency is 1.80 eV in the ab plane and 3.11 along c, with a root mean square of 2.32. On their own k-mesh, these sums have 0.35 states per eV and atom at the Fermi level.", "The resistivity times λ is 58.9 × 10⁻¹⁶ Ω m² in the ab plane and 18.4 along c, with a harmonic mean of 33.9."]}, "run_times": {"this_property": ["r²SCAN single point with band energies, 7 runs (17 atoms, 192 k-points): from 18 s (bands at 40 k-points) to 87 s (bands at 420 k-points) on 16 vCPUs (AMD EPYC), summing to 6.1 min.", "BoltzTraP2, band interpolation and Boltzmann transport, 4 runs (17 atoms, 9 bands): from 3 s (40 irreducible k-points) to 5 s (420 irreducible k-points) on 4 vCPUs (AMD EPYC), summing to 15 s.", "Together these used 99 vCPU-minutes."]}}